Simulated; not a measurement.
{"formula": "FrVP2S7", "space_group": "C2", "property": "Bader charges", "method": {"name": "r²SCAN+rVV10, with Bader's analysis of the density", "program": "our DFT code", "known_error": "In our tests on over 100 crystals, our DFT code's and VASP's mean charges of an element differed by 0.01 e in the median, and by about 0.3 e at most, in perchlorates, where our DFT code's match a calculation with all the electrons."}, "notes": ["Sites are numbered by element in the order of the structure's list, and are given only where an element's atoms differ by 0.05 e or more.", "A Bader charge is not an oxidation state: in a salt it's usually smaller, and in an alloy it also counts how the atoms share the space.", "Our own script averages the atoms' charges, and gives any maximum of the density on a bond between two like atoms of a non-metal or metalloid to those atoms.", "The values leave out spin–orbit coupling.", "The remaining notes are on the crystal's structure and ground state.", "Nearly all the compounds of Fr from which the hull is built are copies of like elements' compounds, so a missing competing phase is likelier than usual.", "Without a U, the gap in r²SCAN+rVV10 of a compound with moments on an open d shell can be several times too narrow.", "r²SCAN+rVV10 can choose the wrong magnetic order, or give one to a crystal that really has none."], "structure": {"cell": {"a": 8.63, "b": 9.533, "c": 6.839, "beta": 97.97}, "sites": [["Fr", "2a", 0, 0, 0], ["V", "2b", 0, 0.3954, 0.5], ["P", "4c", 0.1968, 0.7532, 0.5808], ["S", "2b", 0, 0.8895, 0.5], ["S", "4c", 0.1276, 0.581, 0.7155], ["S", "4c", 0.1585, 0.3699, 0.2273], ["S", "4c", 0.1924, 0.2325, 0.6612]], "relaxed_in": "r²SCAN+rVV10", "starting_structure": "a guess, made by putting other elements into another crystal's structure, with its cell estimated from like compounds, by learned potentials and a fit to DFT's volumes"}, "values": {"mean_charges_e": {"Fr": 0.86, "V": 1.55, "P": 1.58, "S": -0.8}, "charges_of_unlike_sites_e": {"S1": -0.62, "S2": -0.85, "S3": -0.84, "S4": -0.79}, "mean_basin_volumes_Å3": {"Fr": 41.2, "V": 10.0, "P": 10.2, "S": 29.4}}, "ground_state": {"method": "r²SCAN+rVV10", "program": "our DFT code", "energy_above_hull_meV_per_atom": 0, "magnetic_order": "antiferromagnetic"}, "run_times": {"this_property": ["Our DFT code, r²SCAN+rVV10 single point with Bader charges (22 atoms, 72 k-points, spin-polarised): 1.7 min on 16 vCPUs (Intel Xeon)."]}}